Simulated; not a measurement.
{"material": "P-6m2 WC(11-20) on P3₁21 GaAsO₄(01-12)", "family": "metals on semiconductors and insulators", "design": {"substrate": "GaAsO4", "film": "WC", "fit": 1}, "method": "One abrupt interface between two stoichiometric slabs in vacuum, at 0 K, with the film strained to the substrate. Indices are on the axes of each space group's standard setting. Each crystal was relaxed beforehand in r²SCAN+rVV10 in VASP. The learned potential PET-MAD ranked its faces and endings, and with D3 chose the arrangement, and but for magnetic metals and some other magnets set the film's thinning and inner displacements and each slab's far face, which DFT holds as they are. r²SCAN+rVV10 in our DFT code (PAW, 480 eV, dipole correction) relaxed up to 6 Å on each side of the interface, and the same atoms of each slab alone, for up to three pairs of endings. The values are those of the pair with the highest work of separation less the cost of its two cuts, which is the potential's less what the bare slabs gain in DFT. That pair's bare substrate is then looked up in a table, made once beforehand, of the slabs that this library's calculations relaxed for the same cut of that face. The lowest in the same cell and on the same k-mesh is taken, unless one on another mesh, or in a smaller cell that tiles this one, is clearly lower. Any with more paired anions is passed over. The table's slab is run as it stands, in this cell and on this k-mesh, and here it's 0.13 J/m² lower than the search's own. So the work of separation, the substrate's bare levels and the dipole are that slab's. The bare film is the search's own, and may not be its lowest. The field that carries the joined cell's band edges to the interface is still fitted with the search's own slab. Band edges are those of the unstrained bulk crystals in HSE06, plus any spin–orbit shift, lined up by the atoms' potentials in each slab's middle, and followed to the interface along any field there. The spin–orbit shifts of GaAsO₄ are from r²SCAN in VASP.", "check_against_measurements": {"summary": "The barriers were compared with published measurements on 249 pairs, whatever face was measured and with a pair's two barriers related by its measured gap, and were 0.45 eV off for electrons and 0.53 for holes (root mean square), with the largest misses on wide gaps. Their differences between two substrates under one metal beat predicting none, though for electrons only narrowly without the gaps of over 5 eV, but those between two metals on one substrate didn't: they were 0.44 eV off against 0.38, though 70% of those measured at 0.2 eV or more had the right sign. The works were compared with those of 62 pairs, mostly from liquid drops on ceramics or glass and then raised by 28% (the median by which the solid metals' calculated surface energies exceed their liquids' measured surface tensions), and were 0.76 J/m² too high on average, most of all on nitrides, SiC and diamond, and their differences were worse than predicting none (1.04 against 0.54 J/m²). The dipole is unchecked. Where two metals' barriers were calculated to differ by 0.65 eV or more, the measured difference was typically a third of that, so a ranking of metals is the calculation's, and may not hold in real contacts. The 25 electron barriers that were calculated at 0.6 eV or less, with 1.5 eV or more for holes, were 0.5 eV too low on average. About a fifth of the library was added after this comparison: most of its magnets, ordered alloys and semimetals, every crystal of over 24 atoms, and those with Pr, Nd or a noble gas. Eleven electron barriers with those metals, seven of them Cr's, were then 0.77 eV off, or 0.43 without Cr on BN, which was 2.2 eV too low. Three more were stopped unfinished.", "properties": {"electron barrier": {"bar": "missed, with an error in a change of substrate of 0.63 eV, against a bar of 0.40 and 1.31 for predicting no change", "least_change_taken_as_resolved": "0.65 eV"}, "hole barrier": {"bar": "missed, with an error in a change of substrate of 0.80 eV, against a bar of 0.40 and 1.71 for predicting no change", "least_change_taken_as_resolved": "0.8 eV"}}, "failed": {"a barrier's change between two metals on one substrate": "an error of 0.44 eV, against a bar of 0.40 and 0.38 for predicting no change", "work of separation": "an error in a change of 1.04 J/m², against a bar of 0.45 and 0.54 for predicting no change"}}, "known_limit": "Against measurements of liquid metals on crystals with a gap, this method's works of separation did worse than predicting no change. They are those of ideal, clean faces, and can be many times the measured ones, above all on diamond, SiC and nitrides.", "warnings": ["Nothing tests how far the two crystals would react in time, or whether this interface could be grown. Other faces, endings or oxygen contents can give very different values."], "caution": "Some of these results are doubtful; see the notes after them.", "substrate": {"formula": "GaAsO4", "space_group": "P3_121", "lattice_lengths_A": [4.926, 4.926, 11.423], "face": "(01-12)", "cells_in_the_ending": 1, "outer_planes_before_relaxing": "O, O at 0.7 Å, GaAsO₂ at 1.5 Å, GaAsO₄ at 2.0 Å", "on_the_relaxed_bare_face": "each element's outermost atom lies at a depth of 0.0 Å for O, 1.1 Å for As and 1.3 Å for Ga", "hse06_gap_eV": 5.31, "r2scan_rvv10_gap_without_spin_orbit_coupling_eV": 4.0, "spin_orbit_coupling_included": true, "bare_ionisation_energy_eV": 9.49, "bare_electron_affinity_eV": 4.18}, "film": {"formula": "WC", "space_group": "P-6m2", "lattice_lengths_A": [2.905, 2.905, 2.833], "face": "(11-20)", "cells_in_the_ending": 1, "outer_planes_before_relaxing": "WC, WC at 1.5 Å, WC at 2.9 Å", "on_the_relaxed_bare_face": "each element's outermost atom lies at a depth of 0.0 Å for W and 0.0 Å for C", "note": "The lattice lengths are the unstrained crystal's, and the bare levels the strained film's.", "bare_work_function_eV": 4.74}, "fit": "5 cells of WC(11-20) on 1 of GaAsO₄(01-12), with [1-100] along [2-1-10], in 70.2 Å² and 188 atoms; the film is strained by +0.7% and −2.1% in the plane and +0.4% along its normal", "values": {"electron_barrier_eV": 0.96, "hole_barrier_eV": 4.35, "work_of_separation_J_per_m2": 1.75, "shortest_distance_across_A": 2.09, "interface_dipole_eV": -0.4}, "standard_errors": {}, "definitions": {"electron_barrier_eV": "The substrate's conduction edge less the Fermi level.", "hole_barrier_eV": "The Fermi level less the substrate's valence edge.", "work_of_separation_J_per_m2": "The energy to part the interface into two relaxed slabs, with the film still strained.", "shortest_distance_across_A": "The shortest distance between an atom of the substrate and one of the film.", "interface_dipole_eV": "How far joining raises the film's levels against the substrate's, from where a common vacuum level puts them."}, "search": ["the learned potential PET-MAD, with D3's dispersion, relaxed 32 placings, and has a work of separation of 1.99 J/m² for this one, against its own bare slabs", "GaAsO₄ ends, before relaxing and in one cell of its face, in O, O at 0.7 Å, GaAsO₂ at 1.5 Å, GaAsO₄ at 2.0 Å", "WC ends, before relaxing and in one cell of its face, in WC, WC at 1.5 Å, WC at 2.9 Å"], "other_endings": [], "bonding": "shortest distance across 2.09 Å (W–O, the film's atom first); contacts within 1.17 times their covalent radii and 0.7 Å of both atoms' shortest: W–O 7.1 per nm² at 2.09–2.27 Å, C–Ga 1.4 per nm² at 2.12 Å, W–Ga 2.8 per nm² at 2.70–2.75 Å", "structure": {"cell_A": [[4.926, 0.0, 0.0], [0.0, 14.257, 0.0], [0.0, 0.0, 44.8]], "symbols": "O O O O Ga As O O Ga As O O As Ga O O O O O O O O Ga As O O Ga As O O As Ga O O O O O O O O Ga As O O Ga As O O As Ga O O O O O O O O Ga As O O Ga As O O As Ga O O O O O O O O Ga As O O Ga As O O As Ga O O O O O O O O Ga As O O Ga As O O As Ga O O O O W C W C W C W C W C W C W C W C W C W C W C W C W C W C W C W C W C W C W C W C W C W C W C W C W C W C W C W C W C W C W C W C W C W C W C W C W C W C W C W C", "substrate_atoms": 108, "positions_from_the_learned_potential_A": [[4.35, 3.03, 7.01], [3.5, 9.54, 6.81], [4.26, 0.21, 7.55], [1.82, 7.43, 7.51], [1.28, 11.44, 8.83], [3.61, 4.11, 8.12], [4.35, 5.61, 8.15], [2.09, 12.9, 8.13], [4.75, 1.78, 8.36], [2.76, 8.75, 8.0], [1.97, 4.44, 7.99], [4.47, 11.76, 8.44], [3.69, 13.23, 8.53], [1.18, 6.07, 8.47], [1.65, 9.73, 8.94], [3.79, 2.99, 9.43], [3.76, 8.21, 9.31], [1.17, 1.3, 9.54], [3.82, 13.8, 10.13], [1.32, 6.55, 10.26], [1.69, 11.88, 10.85], [4.2, 4.92, 11.0], [3.58, 8.74, 11.02], [1.05, 1.7, 11.2], [1.8, 3.17, 11.5], [4.44, 10.4, 11.36], [2.76, 13.33, 11.52], [0.29, 6.14, 11.52], [4.41, 1.82, 11.78], [1.92, 9.17, 11.7], [1.09, 10.6, 11.88], [3.56, 3.47, 11.89], [4.23, 7.39, 12.09], [1.71, 0.42, 12.1], [1.29, 5.69, 12.79], [3.79, 12.87, 12.94], [1.33, 11.1, 13.48], [3.75, 4.02, 13.64], [4.17, 9.29, 14.33], [1.77, 2.32, 14.34], [1.1, 6.25, 14.54], [3.55, 13.37, 14.55], [4.29, 0.61, 14.8], [1.93, 7.86, 14.87], [0.26, 10.71, 14.92], [2.74, 3.58, 14.92], [1.93, 13.56, 14.98], [4.29, 6.55, 15.05], [3.55, 8.05, 15.3], [1.1, 0.92, 15.31], [1.77, 4.84, 15.5], [4.17, 12.13, 15.52], [3.75, 3.14, 16.21], [1.33, 10.32, 16.36], [3.79, 8.55, 16.9], [1.29, 1.47, 17.06], [1.71, 6.74, 17.75], [4.23, 14.02, 17.76], [3.56, 3.69, 17.95], [1.09, 10.81, 17.96], [1.83, 12.32, 18.22], [4.39, 5.3, 18.29], [2.73, 8.16, 18.34], [0.28, 1.03, 18.34], [4.39, 11.01, 18.39], [1.83, 3.99, 18.46], [1.09, 5.5, 18.72], [3.56, 12.62, 18.73], [4.23, 2.29, 18.92], [1.71, 9.57, 18.93], [1.29, 0.58, 19.62], [3.79, 7.76, 19.78], [1.33, 6.0, 20.32], [3.75, 13.17, 20.47], [4.17, 4.19, 21.16], [1.77, 11.47, 21.18], [1.13, 1.21, 21.34], [3.58, 8.24, 21.37], [4.31, 9.73, 21.71], [1.99, 2.79, 21.68], [0.26, 5.6, 21.71], [2.72, 12.74, 21.72], [1.96, 8.43, 21.78], [4.36, 1.52, 22.0], [3.57, 3.0, 22.21], [1.14, 10.02, 22.09], [1.79, 14.01, 22.34], [4.22, 7.03, 22.35], [3.7, 12.18, 22.98], [1.33, 5.22, 23.17], [3.76, 3.58, 23.81], [1.38, 10.54, 23.87], [1.89, 1.81, 24.25], [4.26, 8.91, 24.8], [3.72, 12.83, 24.65], [1.12, 6.02, 24.63], [1.94, 7.49, 24.73], [4.58, 0.18, 24.61], [2.85, 3.19, 25.38], [0.38, 10.15, 25.16], [4.46, 6.08, 25.13], [2.12, 13.35, 25.46], [1.22, 0.54, 25.06], [3.51, 7.53, 25.8], [4.49, 11.54, 25.67], [1.88, 4.99, 25.8], [1.39, 9.78, 26.51], [1.11, 1.04, 26.7], [4.58, 13.89, 37.99], [1.1, 1.06, 37.95], [2.02, 13.9, 36.67], [3.67, 1.06, 36.64], [4.49, 13.9, 35.17], [1.22, 1.06, 35.17], [2.03, 13.9, 33.72], [3.68, 1.06, 33.72], [4.49, 13.9, 32.26], [1.22, 1.07, 32.26], [2.02, 13.9, 30.81], [3.67, 1.07, 30.8], [4.48, 13.89, 29.33], [1.2, 1.05, 29.34], [2.09, 13.89, 27.94], [3.59, 1.03, 28.04], [4.58, 2.49, 37.99], [1.1, 3.91, 37.95], [2.02, 2.49, 36.67], [3.67, 3.91, 36.64], [4.49, 2.49, 35.17], [1.22, 3.91, 35.17], [2.03, 2.49, 33.72], [3.68, 3.91, 33.72], [4.5, 2.5, 32.24], [1.22, 3.92, 32.24], [2.03, 2.49, 30.78], [3.69, 3.92, 30.77], [4.49, 2.49, 29.3], [1.24, 3.91, 29.25], [2.15, 2.46, 27.86], [3.6, 3.91, 27.97], [4.58, 5.34, 37.99], [1.1, 6.76, 37.95], [2.02, 5.34, 36.67], [3.67, 6.76, 36.64], [4.49, 5.34, 35.17], [1.22, 6.76, 35.17], [2.03, 5.34, 33.72], [3.68, 6.77, 33.72], [4.5, 5.34, 32.23], [1.22, 6.76, 32.24], [2.04, 5.34, 30.77], [3.68, 6.75, 30.77], [4.49, 5.34, 29.24], [1.23, 6.75, 29.26], [2.09, 5.32, 27.87], [3.56, 6.82, 27.94], [4.58, 8.19, 37.99], [1.1, 9.61, 37.95], [2.02, 8.19, 36.67], [3.67, 9.62, 36.64], [4.49, 8.19, 35.17], [1.22, 9.62, 35.17], [2.03, 8.19, 33.72], [3.68, 9.62, 33.72], [4.49, 8.19, 32.24], [1.22, 9.61, 32.26], [2.03, 8.19, 30.79], [3.67, 9.61, 30.82], [4.49, 8.2, 29.31], [1.19, 9.63, 29.37], [2.09, 8.24, 27.95], [3.6, 9.62, 28.05], [4.58, 11.04, 37.99], [1.1, 12.47, 37.95], [2.02, 11.04, 36.67], [3.67, 12.47, 36.64], [4.49, 11.04, 35.17], [1.22, 12.47, 35.17], [2.03, 11.04, 33.72], [3.68, 12.47, 33.72], [4.49, 11.04, 32.26], [1.21, 12.47, 32.27], [2.02, 11.05, 30.81], [3.67, 12.47, 30.82], [4.48, 11.05, 29.35], [1.22, 12.47, 29.32], [2.12, 11.05, 27.99], [3.53, 12.46, 28.1]], "relaxed_positions_A": [[4.35, 3.03, 7.01], [3.5, 9.54, 6.81], [4.26, 0.21, 7.55], [1.82, 7.43, 7.51], [1.28, 11.44, 8.83], [3.61, 4.11, 8.12], [4.35, 5.61, 8.15], [2.09, 12.9, 8.13], [4.75, 1.78, 8.36], [2.76, 8.75, 8.0], [1.97, 4.44, 7.99], [4.47, 11.76, 8.44], [3.69, 13.23, 8.53], [1.18, 6.07, 8.47], [1.65, 9.73, 8.94], [3.79, 2.99, 9.43], [3.76, 8.21, 9.31], [1.17, 1.3, 9.54], [3.82, 13.8, 10.13], [1.32, 6.55, 10.26], [1.69, 11.88, 10.85], [4.2, 4.92, 11.0], [3.58, 8.74, 11.02], [1.05, 1.7, 11.2], [1.8, 3.17, 11.5], [4.44, 10.4, 11.36], [2.76, 13.33, 11.52], [0.29, 6.14, 11.52], [4.41, 1.82, 11.78], [1.92, 9.17, 11.7], [1.09, 10.6, 11.88], [3.56, 3.47, 11.89], [4.23, 7.39, 12.09], [1.71, 0.42, 12.1], [1.29, 5.69, 12.79], [3.79, 12.87, 12.94], [1.33, 11.1, 13.48], [3.75, 4.02, 13.64], [4.17, 9.29, 14.33], [1.77, 2.32, 14.34], [1.1, 6.25, 14.54], [3.55, 13.37, 14.55], [4.29, 0.61, 14.8], [1.93, 7.86, 14.87], [0.26, 10.71, 14.92], [2.74, 3.58, 14.92], [1.93, 13.56, 14.98], [4.29, 6.55, 15.05], [3.55, 8.05, 15.3], [1.1, 0.92, 15.31], [1.77, 4.84, 15.5], [4.17, 12.13, 15.52], [3.75, 3.14, 16.21], [1.33, 10.32, 16.36], [3.79, 8.55, 16.9], [1.29, 1.47, 17.06], [1.71, 6.74, 17.75], [4.23, 14.02, 17.76], [3.56, 3.69, 17.95], [1.09, 10.81, 17.96], [1.83, 12.32, 18.22], [4.39, 5.3, 18.29], [2.73, 8.16, 18.34], [0.28, 1.03, 18.34], [4.39, 11.01, 18.39], [1.83, 3.99, 18.46], [1.09, 5.5, 18.72], [3.56, 12.62, 18.73], [4.23, 2.29, 18.92], [1.71, 9.57, 18.93], [1.29, 0.58, 19.62], [3.79, 7.76, 19.78], [1.33, 6.0, 20.32], [3.75, 13.17, 20.47], [4.17, 4.19, 21.16], [1.77, 11.47, 21.18], [1.1, 1.2, 21.36], [3.58, 8.24, 21.38], [4.32, 9.73, 21.68], [1.96, 2.79, 21.62], [0.28, 5.58, 21.75], [2.72, 12.74, 21.72], [1.96, 8.45, 21.79], [4.31, 1.49, 21.93], [3.54, 2.98, 22.18], [1.13, 10.04, 22.13], [1.76, 14.01, 22.29], [4.21, 7.01, 22.33], [3.74, 12.24, 22.96], [1.43, 5.32, 23.17], [3.7, 3.47, 23.79], [1.34, 10.52, 23.9], [1.59, 1.79, 24.24], [4.34, 8.8, 24.86], [3.55, 12.8, 24.68], [1.2, 5.99, 24.69], [1.99, 7.45, 24.99], [4.32, 0.21, 24.82], [2.73, 3.02, 25.35], [0.33, 10.14, 25.2], [4.5, 6.0, 25.07], [1.8, 13.22, 25.04], [1.03, 0.47, 25.08], [3.68, 7.42, 25.92], [4.28, 11.44, 25.64], [1.9, 4.89, 25.82], [1.37, 9.85, 26.54], [1.17, 0.88, 26.74], [4.61, 13.9, 38.06], [1.13, 1.06, 38.02], [2.05, 13.9, 36.74], [3.7, 1.06, 36.71], [4.52, 13.9, 35.23], [1.25, 1.06, 35.24], [2.06, 13.9, 33.78], [3.71, 1.06, 33.78], [4.53, 13.9, 32.33], [1.24, 1.07, 32.34], [2.06, 13.9, 30.89], [3.71, 1.08, 30.88], [4.51, 13.89, 29.43], [1.23, 1.07, 29.43], [2.11, 13.83, 28.08], [3.6, 1.05, 28.13], [4.61, 2.49, 38.06], [1.13, 3.91, 38.02], [2.05, 2.49, 36.74], [3.7, 3.91, 36.71], [4.52, 2.49, 35.23], [1.25, 3.91, 35.24], [2.06, 2.49, 33.78], [3.71, 3.92, 33.78], [4.53, 2.5, 32.32], [1.25, 3.92, 32.32], [2.06, 2.5, 30.87], [3.71, 3.93, 30.85], [4.52, 2.5, 29.4], [1.27, 3.91, 29.35], [2.15, 2.41, 27.91], [3.6, 3.92, 28.09], [4.61, 5.34, 38.06], [1.13, 6.76, 38.02], [2.05, 5.34, 36.74], [3.7, 6.77, 36.71], [4.52, 5.34, 35.23], [1.25, 6.77, 35.24], [2.06, 5.34, 33.78], [3.71, 6.77, 33.78], [4.52, 5.35, 32.31], [1.24, 6.77, 32.32], [2.06, 5.34, 30.85], [3.71, 6.76, 30.84], [4.5, 5.34, 29.34], [1.25, 6.75, 29.35], [2.08, 5.29, 27.94], [3.55, 6.83, 27.96], [4.61, 8.19, 38.06], [1.13, 9.62, 38.02], [2.05, 8.19, 36.74], [3.7, 9.62, 36.71], [4.52, 8.19, 35.23], [1.25, 9.62, 35.24], [2.06, 8.19, 33.78], [3.71, 9.62, 33.78], [4.52, 8.19, 32.31], [1.24, 9.61, 32.33], [2.05, 8.18, 30.85], [3.7, 9.61, 30.87], [4.51, 8.19, 29.37], [1.22, 9.62, 29.42], [2.04, 8.24, 27.98], [3.59, 9.62, 28.11], [4.61, 11.04, 38.06], [1.13, 12.47, 38.02], [2.05, 11.05, 36.74], [3.7, 12.47, 36.71], [4.52, 11.04, 35.23], [1.25, 12.47, 35.24], [2.06, 11.05, 33.78], [3.71, 12.47, 33.78], [4.52, 11.04, 32.33], [1.24, 12.47, 32.34], [2.06, 11.04, 30.89], [3.71, 12.47, 30.89], [4.51, 11.05, 29.41], [1.24, 12.46, 29.44], [2.12, 11.1, 28.03], [3.61, 12.48, 28.11]], "largest_force_eV_per_A": 0.053}, "notes_on_the_results": {"warnings": ["Alone, the slab of GaAsO₄ has rearranged, moving an atom of O by 1.8 Å. Its bare levels are that slab's, and the work is measured against it.", "The method joins the film to the table's slab again only where under 0.5 J/m² of work is left, so this joined cell is the search's own, and may not be the lowest. A lower one would have a higher work, and could have another line-up and dipole.", "The comparison with measurements had each search's own bare slabs and joined cell, so it doesn't test a work that is found this way."]}, "run_times": ["structure search with the learned potential PET-MAD and D3 (188 atoms): 586 s on 16 vCPUs (Intel Xeon).", "r²SCAN+rVV10 potentials and edges of a bulk crystal in our DFT code (18 atoms): 16 s on 16 vCPUs (AMD EPYC).", "HSE06 band edges of a bulk crystal in our DFT code (18 atoms): 16 s on 16 vCPUs (AMD EPYC).", "r²SCAN+rVV10 relaxation of a slab in our DFT code, 3 runs (80 to 188 atoms): 139 to 1,156 s each on 16 vCPUs (Intel Xeon).", "r²SCAN+rVV10 single point of a slab in our DFT code, 3 runs (80 to 188 atoms): 133 to 352 s each on 16 vCPUs (Intel Xeon).", "r²SCAN+rVV10 single point of the table's slab in our DFT code (108 atoms): 86 s on 16 vCPUs (AMD EPYC).", "HSE06 band edges of GaAsO₄, at listed points and over the zone, in our DFT code (18 atoms): 21 s on 16 vCPUs (AMD EPYC)."]}